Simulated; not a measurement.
{"formula": "NaB13C2", "space_group": "Imma", "property": "effective masses", "method": {"name": "r²SCAN without spin–orbit coupling or phonons, as the bare bands' conductivity masses, averaged over each edge's carriers at 300 K", "program": "The DFT code and BoltzTraP2 26.3.1", "known_error": "In our tests against HSE06 with spin–orbit coupling, r²SCAN's mean masses were 8% off for the electrons of 12 semiconductors and 13% off for the holes of nine, which were mostly too light."}, "notes": ["A carrier's mass is the harmonic mean over directions.", "The distance to the next band is the least at one k-point, among the states within 0.1 eV of the edge.", "Coordinates of k are in the reciprocal axes of the conventional cell.", "The remaining notes are on the crystal's structure and ground state.", "The gap in r²SCAN is typically 20 to 30% too narrow, by our tests."], "structure": {"cell": {"a": 5.66, "b": 10.917, "c": 8.07}, "sites": [["Na", "4e", 0, 0.25, 0.1592], ["B", "4e", 0, 0.25, 0.8551], ["B", "8h", 0, 0.0744, 0.6756], ["B", "8h", 0, 0.1661, 0.4855], ["B", "16j", 0.1608, 0.0664, 0.3407], ["B", "16j", 0.2465, 0.0717, 0.9487], ["C", "8h", 0, 0.1205, 0.8686]], "relaxed_in": "r²SCAN", "starting_structure": "a guess, made by putting other elements into another crystal's structure, and relaxing or resizing it with learned potentials"}, "values": {"electron_mass_mₑ": 1.1, "electron_masses_by_direction_mₑ": {"along b": 0.65, "along a": 1.3, "along c": 2.8}, "electron_density_of_states_mass_mₑ": 2.7, "effective_density_of_conduction_states_at_300_K_per_cm3": 1.1e+20, "conduction_bottom_at": "near k = (0.16, 0, 0.1)", "distance_to_the_next_conduction_band_eV": 0.08, "hole_mass_mₑ": 1.2, "hole_masses_by_direction_mₑ": {"along c": 1.0, "along b": 1.1, "along a": 1.6}, "hole_density_of_states_mass_mₑ": 1.6, "effective_density_of_valence_states_at_300_K_per_cm3": 5e+19, "valence_top_at": "zone-boundary point k = (0, 1, 0)", "distance_to_the_next_valence_band_eV": 0.34}, "ground_state": {"method": "r²SCAN", "program": "dft", "energy_above_hull_meV_per_atom": 0, "magnetic_order": "none"}, "run_times": {"this_property": ["r²SCAN single point with band energies, 5 runs (32 atoms, 45 k-points): from 8 s (bands at 48 k-points) to 33 s (bands at 285 k-points) on 16 vCPUs, summing to 89 s.", "r²SCAN single point with band energies (32 atoms, 45 k-points, bands at 1 k-point): 8 s on 4 vCPUs (AMD EPYC).", "BoltzTraP2, band interpolation and Boltzmann transport (32 atoms, 4 bands, 545 irreducible k-points): 6 s on 4 vCPUs (Intel Xeon).", "Together these used 25 vCPU-minutes."]}}